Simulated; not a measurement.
{"formula": "Fe15Si", "space_group": "Pm-3m", "property": "plasma frequency and Fermi velocity", "method": {"name": "r²SCAN", "program": "The DFT code and BoltzTraP2 26.3.1", "known_error": "In our tests on 28 metals, its plasma frequencies missed the measured ones by 13% in the median and were mostly too high, most of all in the magnets Fe and FeSn, at 1.7 and 2.6 times the measured."}, "notes": ["BoltzTraP2 interpolated the bands from 140 irreducible k-points. The sums over the Fermi surface are at 300 K, without spin–orbit coupling. The plasma frequency is Drude's, unscreened. All electrons are taken to have one mean free path λ, which isn't calculated. Correlations that make electrons heavier are left out.", "These are the figures of the magnetic order that is given, and can change much with that order.", "The remaining notes are on the crystal's structure and ground state.", "r²SCAN can give a metal moments that are too large, or that the real one lacks, and can choose the wrong order."], "structure": {"cell": {"a": 5.711}, "sites": [["Fe", "1a", 0, 0, 0], ["Fe", "3c", 0, 0.5, 0.5], ["Fe", "3d", 0.5, 0, 0], ["Fe", "8g", 0.2501, 0.2501, 0.2501], ["Si", "1b", 0.5, 0.5, 0.5]], "relaxed_in": "r²SCAN", "starting_structure": "a guess, made by putting other elements into another crystal's structure, and relaxing or resizing it with learned potentials"}, "values": {"plasma_frequency_eV": 4.56, "rms_fermi_velocity_1e5_m_per_s": 4.26, "resistivity_times_mean_free_path_1e-16_ohm_m2": 11.8, "spin_polarisation_of_current_percent": 47}, "ground_state": {"method": "r²SCAN", "program": "dft", "energy_above_hull_meV_per_atom": 0, "magnetic_order": "ferromagnetic"}, "notes_on_the_results": {"notes": ["The mean plasma frequency is 3.91 eV for the majority spin and 2.35 eV for the minority spin, which add in squares. In these sums the two spins have 0.16 and 0.35 states per eV and atom, with root-mean-square velocities of 6.51 and 2.65 × 10⁵ m/s. With one relaxation time, the current's spin polarisation is 47%, in favour of the majority spin."]}, "run_times": {"this_property": ["r²SCAN single point with band energies, 7 runs (16 atoms, 1,372 k-points, spin-polarised): from 18 s (bands at 28 k-points) to 42 s (bands at 160 k-points) on 16 vCPUs (AMD EPYC), summing to 3.9 min.", "BoltzTraP2, band interpolation and Boltzmann transport, 3 runs (16 atoms, 30 bands): from 17 s (28 irreducible k-points) to 25 s (140 irreducible k-points) on 4 vCPUs (Intel Xeon), summing to 60 s.", "Together these used 67 vCPU-minutes."]}}